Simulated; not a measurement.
{"formula": "Mg6HfO8", "space_group": "Fm-3m", "property": "elastic stiffness", "method": {"name": "r²SCAN, from the stresses under strains of about 1% with the atoms relaxed, at 0 K", "program": "dft", "known_error": "In our tests of r²SCAN on semiconductors and insulators without moments, the bulk modulus was typically 6% from the measured one (167 crystals), and the shear modulus 4%, mostly too high (57)."}, "notes": ["The constants are the independent ones, in Voigt's notation.", "The first three moduli are a polycrystal's, as Hill's means of Reuss's and Voigt's bounds, and they give the sound speeds and the Debye temperature. The hydrostatic bulk modulus is a single crystal's, in the limit of zero pressure. The minimum conductivity is Cahill's estimate of what vibrations alone would carry in the same solid fully disordered, at high temperature, and isn't the crystal's.", "An elastically stable crystal can still have unstable vibrations.", "The values leave out spin–orbit coupling.", "The remaining notes are on the crystal's structure and ground state.", "The gap in r²SCAN is typically 20 to 30% too narrow, by our tests."], "structure": {"cell": {"a": 8.563}, "sites": [["Mg", "24d", 0, 0.25, 0.25], ["Hf", "4a", 0, 0, 0], ["O", "8c", 0.25, 0.25, 0.25], ["O", "24e", 0.2393, 0, 0]], "relaxed_in": "r²SCAN", "starting_structure": "a guess, made by putting other elements into a structure that a learned potential had relaxed, and scaling its cell"}, "values": {"bulk_modulus_GPa": 138, "shear_modulus_GPa": 99.9, "young_modulus_GPa": 241, "poisson_ratio": 0.21, "elastically_stable": true, "elastic_constants_GPa": {"C11": 233, "C12": 90.3, "C44": 125}, "density_g_per_cm3": 4.78, "hydrostatic_bulk_modulus_GPa": 138, "bulk_modulus_bounds_GPa": [138, 138], "shear_modulus_bounds_GPa": [96.2, 104], "universal_anisotropy_index": 0.38, "bulk_over_shear_modulus": 1.38, "young_moduli_along_x_y_z_GPa": [183, 183, 183], "linear_compressibilities_along_x_y_z_per_TPa": [2.42, 2.42, 2.42], "longitudinal_sound_speed_km_per_s": 7.53, "transverse_sound_speed_km_per_s": 4.57, "mean_sound_speed_km_per_s": 5.05, "debye_temperature_K": 687, "minimum_lattice_thermal_conductivity_W_per_m_K": 1.9}, "ground_state": {"method": "r²SCAN", "program": "dft", "energy_above_hull_meV_per_atom": 120, "magnetic_order": "none"}, "run_times": {"this_property": ["r²SCAN relaxation in a fixed cell for the elastic constants, 2 runs (15 atoms, 5×5×5 k-mesh, 3 steps): 10 to 11 s each on 16 vCPUs (AMD EPYC)."]}}